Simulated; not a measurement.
{"material": "P4mm PbTiO₃(210) on I-43m Li₃NbO₄(100)", "family": "junctions of semiconductors and insulators", "design": {"substrate": "Li3NbO4", "film": "PbTiO3", "fit": 1}, "method": "One abrupt interface between two stoichiometric slabs in vacuum, at 0 K, with the film strained to the substrate. The bulk runs that line the slabs up are on that build too, but HSE06's edges are from an earlier one, and keep the places that they have there against the middle of r²SCAN+rVV10's gap. Indices are on the axes of each space group's standard setting. Each crystal was relaxed beforehand in r²SCAN+rVV10 in VASP. The learned potential PET-MAD ranked its faces and endings, and with D3 chose the arrangement, and but for magnetic metals and some other magnets set the film's thinning and inner displacements and each slab's far face, which DFT at first holds as they are. On earlier builds of our DFT code (PAW, 480 eV, dipole correction), r²SCAN+rVV10 first relaxed up to 6 Å on each side of the interface, and the same atoms of each slab alone, for up to three pairs of endings. The reported pair is the one that then had the highest work of separation less the cost of its two cuts, which is the potential's less what the bare slabs gain in DFT. Our DFT code's own optimiser moved every atom of the film, in the joined cell and alone, and the substrate's outer layers in the joined cell. The bare substrate stayed as it was. Band edges are those of the unstrained bulk crystals in HSE06, plus any spin–orbit shift, lined up by the atoms' potentials in each slab's middle, and followed to the interface along any field there. The spin–orbit shifts of PbTiO₃ are HSE06's own, on that build. They're how far the whole zone's edges move, against the mean potential, when the coupling is turned on. The spin–orbit shifts of Li₃NbO₄ are from r²SCAN in VASP.", "check_against_measurements": {"summary": "The valence offsets were compared with published measurements on 103 pairs, whatever face was measured, and the conduction offsets on 40, many of them derived from measured gaps. They were 0.91 and 0.93 eV off (root mean square). Half of the valence offsets were within 0.38 eV, but 19 missed by over 1 eV, and the worst by 3.9 eV. Sorted afterwards, those with a face that is said to be made neutral by a partly filled plane, or with a warning of a field, did no better than predicting no change, and those with a gap of over 6 eV were about 1.2 eV off. The work and the dipole are unchecked. About a fifth of the library was added after this comparison: most of its magnets, ordered alloys and semimetals, every crystal of over 24 atoms, and those with Pr, Nd or a noble gas.", "properties": {"valence offset": {"bar": "missed, with a mean error in a change of 0.92 eV, against a bar of 0.35 and 1.76 for predicting no change", "least_change_taken_as_resolved": "0.95 eV"}, "conduction offset": {"bar": "missed, with a mean error in a change of 0.70 eV, against a bar of 0.35 and 1.42 for predicting no change", "least_change_taken_as_resolved": "0.95 eV"}}}, "warnings": ["Only those faces of Li₃NbO₄ that have small cells were tried, so it may have one of lower energy.", "Nothing tests how far the two crystals would react in time, or whether this interface could be grown. Other faces, endings or oxygen contents can give very different values."], "caution": "Some of these results are doubtful; see the notes after them.", "substrate": {"formula": "Li3NbO4", "space_group": "I-43m", "lattice_lengths_A": [8.359, 8.359, 8.359], "face": "(100)", "cells_in_the_ending": 1, "outer_planes_before_relaxing": "Li₆Nb₂O₈, Li₆Nb₂O₈ at 2.3 Å", "on_the_relaxed_bare_face": "each element's outermost atom lies at a depth of 0.0 Å for O, 0.1 Å for Li and 0.4 Å for Nb", "hse06_gap_eV": 5.48, "r2scan_rvv10_gap_without_spin_orbit_coupling_eV": 4.44, "spin_orbit_coupling_included": true, "bare_ionisation_energy_eV": 7.29, "bare_electron_affinity_eV": 1.8}, "film": {"formula": "PbTiO3", "space_group": "P4mm", "lattice_lengths_A": [3.895, 3.895, 4.133], "face": "(210)", "cells_in_the_ending": 1, "outer_planes_before_relaxing": "TiO₂, PbO at 0.9 Å, TiO₂ at 1.7 Å, PbO at 2.6 Å", "on_the_relaxed_bare_face": "each element's outermost atom lies at a depth of 0.0 Å for O, 0.7 Å for Ti and 1.2 Å for Pb", "note": "The lattice lengths are the unstrained crystal's, and the bare levels the strained film's.", "hse06_gap_eV": 2.84, "r2scan_rvv10_gap_without_spin_orbit_coupling_eV": 1.99, "spin_orbit_coupling_included": true, "bare_ionisation_energy_eV": 6.04, "bare_electron_affinity_eV": 3.19}, "fit": "2 cells of PbTiO₃(210) on 1 of Li₃NbO₄(100), in 69.9 Å² and 270 atoms; the film is strained by +1.1% and −4.0% in the plane, and started at +1.5% along its normal", "values": {"valence_offset_eV": 1.74, "conduction_offset_eV": -0.9, "work_of_separation_J_per_m2": null, "shortest_distance_across_A": 1.91, "interface_dipole_eV": 0.49, "alignment": "straddling (type I), with the lower conduction edge in PbTiO₃ and the higher valence edge in PbTiO₃"}, "standard_errors": {}, "definitions": {"valence_offset_eV": "The film's valence edge less the substrate's.", "conduction_offset_eV": "The film's conduction edge less the substrate's.", "work_of_separation_J_per_m2": "The energy to part the interface into two relaxed slabs, with the film still strained.", "shortest_distance_across_A": "The shortest distance between an atom of the substrate and one of the film.", "interface_dipole_eV": "How far joining raises the film's levels against the substrate's, from where a common vacuum level puts them."}, "search": ["Li₃NbO₄ ends, before relaxing and in one cell of its face, in Li₆Nb₂O₈, Li₆Nb₂O₈ at 2.3 Å", "PbTiO₃ ends, before relaxing and in one cell of its face, in TiO₂, PbO at 0.9 Å, TiO₂ at 1.7 Å, PbO at 2.6 Å"], "other_endings": null, "bonding": "shortest distance across 1.91 Å (Ti–O, the film's atom first); contacts within 1.17 times their covalent radii and 0.7 Å of both atoms' shortest: Ti–O 2.9 per nm² at 1.91–2.03 Å, O–Li 2.9 per nm² at 1.93–2.03 Å, O–Nb 2.9 per nm² at 2.10–2.23 Å", "structure": {"cell_A": [[8.359, 0.0, 0.0], [0.0, 8.359, 0.0], [0.0, 0.0, 53.76]], "symbols": "Li Li O O Li Li Li Li O O O O O O Nb Nb Nb Nb O O O O O O Li Li Li Li O O Li Li Li Li O O Li Li Li Li O O O O O O Nb Nb Nb Nb O O O O O O Li Li Li Li O O Li Li Li Li O O Li Li Li Li O O O O O O Nb Nb Nb Nb O O O O O O Li Li Li Li O O Li Li Li Li O O Li Li Li Li O O O O O O Nb Nb Nb Nb O O O O O O Li Li Li Li O O Li Li Li Li O O Li Li Li Li O O O O O O Nb Nb Nb Nb O O O O O O Li Li Li Li O O Li Li Pb O Ti O O Pb O Ti O O Pb O Ti O O Pb O Ti O O Pb O Ti O O Pb O Ti O O Pb O Ti O O Pb O Ti O O Pb O Ti O O Pb O Ti O O Pb O Ti O O Pb O Ti O O Pb O Ti O O Pb O Ti O O Pb O Ti O O Pb O Ti O O Pb O Ti O O Pb O Ti O O Pb O Ti O O Pb O Ti O O Pb O Ti O O Pb O Ti O O", "substrate_atoms": 160, "positions_from_the_learned_potential_A": [[7.3, 1.06, 7.17], [1.06, 7.3, 7.17], [3.27, 3.27, 7.06], [5.09, 5.08, 7.05], [7.44, 5.17, 7.14], [0.92, 3.19, 7.15], [5.17, 7.45, 7.14], [3.19, 0.91, 7.15], [1.2, 5.18, 7.12], [7.16, 3.18, 7.11], [5.18, 1.19, 7.11], [3.18, 7.16, 7.11], [7.32, 7.32, 7.3], [1.04, 1.03, 7.3], [5.29, 3.07, 7.39], [3.07, 5.29, 7.39], [1.19, 1.18, 9.14], [7.18, 7.17, 9.14], [3.14, 5.23, 9.24], [5.23, 3.13, 9.24], [3.05, 1.03, 9.3], [5.31, 7.33, 9.3], [7.32, 5.31, 9.3], [1.03, 3.05, 9.3], [5.06, 1.0, 9.32], [3.3, 7.36, 9.32], [7.36, 3.29, 9.32], [1.0, 5.06, 9.32], [7.41, 0.95, 9.37], [0.95, 7.4, 9.37], [3.16, 3.16, 9.49], [5.2, 5.2, 9.49], [3.16, 5.2, 11.25], [5.2, 3.16, 11.25], [7.41, 7.41, 11.29], [0.95, 0.95, 11.29], [3.29, 1.0, 11.34], [5.07, 7.36, 11.34], [1.0, 3.28, 11.34], [7.36, 5.07, 11.34], [5.32, 1.03, 11.36], [3.04, 7.33, 11.36], [1.03, 5.32, 11.36], [7.33, 3.04, 11.36], [3.15, 3.15, 11.47], [5.21, 5.21, 11.47], [1.18, 7.18, 11.51], [7.18, 1.18, 11.51], [5.36, 5.36, 13.33], [3.0, 3.0, 13.33], [7.33, 1.03, 13.37], [1.03, 7.33, 13.37], [7.22, 5.21, 13.48], [1.14, 3.15, 13.48], [3.15, 1.14, 13.48], [5.21, 7.22, 13.48], [0.89, 5.19, 13.5], [7.47, 3.17, 13.5], [3.17, 7.47, 13.5], [5.19, 0.89, 13.5], [3.23, 5.13, 13.56], [5.13, 3.23, 13.56], [7.35, 7.35, 13.62], [1.01, 1.01, 13.62], [7.35, 1.01, 15.39], [1.01, 7.35, 15.39], [3.23, 3.23, 15.46], [5.13, 5.13, 15.46], [7.47, 5.19, 15.52], [0.89, 3.17, 15.52], [5.19, 7.47, 15.52], [3.17, 0.89, 15.52], [1.14, 5.21, 15.54], [7.22, 3.15, 15.54], [5.21, 1.14, 15.54], [3.15, 7.22, 15.54], [7.33, 7.33, 15.65], [1.03, 1.03, 15.65], [5.36, 3.0, 15.69], [3.0, 5.36, 15.69], [1.18, 1.18, 17.51], [7.18, 7.18, 17.51], [3.15, 5.21, 17.55], [5.21, 3.15, 17.55], [3.04, 1.03, 17.66], [5.32, 7.33, 17.66], [7.33, 5.32, 17.66], [1.03, 3.04, 17.66], [5.07, 1.01, 17.68], [3.29, 7.35, 17.68], [7.35, 3.29, 17.68], [1.01, 5.07, 17.68], [7.41, 0.95, 17.73], [0.95, 7.41, 17.73], [3.17, 3.17, 17.8], [5.19, 5.19, 17.8], [3.17, 5.19, 19.57], [5.19, 3.17, 19.57], [7.41, 7.41, 19.64], [0.95, 0.95, 19.64], [3.29, 1.01, 19.7], [5.07, 7.35, 19.7], [1.01, 3.29, 19.7], [7.35, 5.07, 19.7], [5.32, 1.03, 19.72], [3.04, 7.33, 19.72], [1.03, 5.32, 19.72], [7.33, 3.04, 19.72], [3.15, 3.15, 19.83], [5.21, 5.21, 19.83], [1.18, 7.18, 19.87], [7.18, 1.18, 19.87], [5.36, 5.36, 21.68], [2.99, 2.99, 21.68], [7.35, 1.02, 21.74], [1.01, 7.34, 21.73], [7.23, 5.21, 21.83], [1.13, 3.13, 21.84], [3.13, 1.13, 21.83], [5.23, 7.23, 21.83], [0.86, 5.18, 21.83], [7.49, 3.17, 21.86], [3.17, 7.48, 21.83], [5.19, 0.88, 21.85], [3.23, 5.13, 21.87], [5.13, 3.23, 21.89], [7.35, 7.34, 21.94], [1.01, 1.01, 21.95], [7.38, 1.01, 23.72], [0.96, 7.38, 23.78], [3.21, 3.24, 23.78], [5.15, 5.14, 23.8], [7.48, 5.22, 23.85], [0.89, 3.13, 23.97], [5.23, 7.46, 23.87], [3.14, 0.87, 23.84], [1.08, 5.22, 23.89], [7.25, 3.17, 23.95], [5.28, 1.13, 23.85], [3.09, 7.24, 23.83], [7.37, 7.29, 24.16], [0.95, 1.05, 24.19], [5.38, 3.0, 24.0], [2.93, 5.38, 23.95], [1.33, 1.1, 26.04], [7.12, 7.26, 26.04], [3.19, 5.25, 25.79], [5.14, 3.13, 25.83], [3.13, 0.98, 25.79], [5.28, 7.38, 25.88], [7.18, 5.31, 26.36], [1.07, 2.98, 26.27], [4.98, 1.0, 25.9], [3.36, 7.29, 26.0], [7.35, 3.29, 26.12], [1.38, 5.27, 26.45], [7.3, 0.94, 26.53], [0.87, 7.5, 26.35], [3.21, 3.27, 26.06], [5.08, 5.17, 25.85], [0.9, 3.28, 46.3], [5.5, 0.95, 46.71], [6.72, 1.3, 45.5], [7.0, 3.12, 45.6], [2.73, 0.98, 45.64], [4.36, 3.57, 45.53], [0.22, 0.98, 45.21], [1.88, 1.23, 44.06], [1.67, 3.07, 44.1], [5.9, 0.95, 43.9], [7.59, 3.44, 42.91], [3.34, 0.92, 42.96], [5.02, 1.28, 42.17], [5.04, 3.04, 42.13], [0.8, 0.94, 42.22], [2.57, 3.48, 41.31], [6.69, 0.89, 41.28], [0.05, 1.26, 40.43], [8.32, 3.03, 40.41], [4.18, 0.93, 40.42], [5.92, 3.48, 39.54], [1.67, 0.89, 39.51], [3.39, 1.26, 38.67], [3.31, 3.03, 38.64], [7.52, 0.93, 38.65], [0.9, 3.48, 37.78], [5.02, 0.89, 37.75], [6.74, 1.26, 36.9], [6.65, 3.03, 36.88], [2.5, 0.93, 36.88], [4.25, 3.48, 36.01], [0.0, 0.89, 35.98], [1.72, 1.26, 35.13], [1.64, 3.03, 35.11], [5.85, 0.93, 35.12], [7.59, 3.48, 34.24], [3.34, 0.89, 34.21], [5.07, 1.26, 33.36], [4.98, 3.03, 33.34], [0.83, 0.93, 33.35], [2.53, 3.5, 32.41], [6.69, 0.88, 32.47], [0.04, 1.26, 31.63], [8.35, 3.03, 31.63], [4.24, 0.94, 31.5], [5.73, 3.44, 30.87], [1.68, 0.92, 30.79], [3.25, 1.24, 29.62], [3.28, 3.02, 29.79], [7.49, 1.02, 29.8], [0.98, 3.33, 28.97], [4.9, 1.03, 28.61], [6.61, 1.42, 28.26], [6.84, 3.21, 28.09], [2.0, 1.07, 28.19], [0.9, 7.46, 46.3], [5.5, 5.13, 46.71], [6.72, 5.48, 45.5], [7.0, 7.3, 45.6], [2.73, 5.16, 45.64], [4.36, 7.75, 45.53], [0.22, 5.16, 45.21], [1.88, 5.41, 44.06], [1.67, 7.25, 44.1], [5.9, 5.13, 43.9], [7.59, 7.61, 42.91], [3.34, 5.1, 42.96], [5.02, 5.46, 42.17], [5.04, 7.22, 42.13], [0.8, 5.12, 42.22], [2.57, 7.66, 41.31], [6.69, 5.07, 41.28], [0.05, 5.44, 40.43], [8.32, 7.21, 40.41], [4.18, 5.11, 40.42], [5.92, 7.66, 39.54], [1.67, 5.07, 39.51], [3.39, 5.44, 38.67], [3.31, 7.21, 38.64], [7.52, 5.11, 38.65], [0.9, 7.66, 37.78], [5.02, 5.07, 37.75], [6.74, 5.44, 36.9], [6.65, 7.21, 36.88], [2.5, 5.11, 36.88], [4.25, 7.66, 36.01], [0.0, 5.07, 35.98], [1.72, 5.44, 35.13], [1.64, 7.21, 35.11], [5.85, 5.11, 35.12], [7.59, 7.66, 34.24], [3.34, 5.07, 34.21], [5.07, 5.44, 33.36], [4.98, 7.21, 33.34], [0.83, 5.11, 33.35], [2.56, 7.69, 32.4], [6.7, 5.03, 32.5], [0.04, 5.45, 31.64], [8.32, 7.23, 31.62], [4.24, 5.1, 31.54], [5.76, 7.64, 30.73], [1.71, 5.12, 30.83], [3.26, 5.47, 29.65], [3.33, 7.27, 29.79], [7.5, 5.12, 29.89], [0.88, 7.48, 28.98], [4.91, 5.15, 28.7], [6.62, 5.25, 28.3], [6.88, 7.12, 28.13], [2.08, 5.28, 28.27]], "relaxed_positions_A": [[7.3, 1.06, 7.17], [1.06, 7.3, 7.17], [3.27, 3.27, 7.06], [5.09, 5.08, 7.05], [7.44, 5.17, 7.14], [0.92, 3.19, 7.15], [5.17, 7.45, 7.14], [3.19, 0.91, 7.15], [1.2, 5.18, 7.12], [7.16, 3.18, 7.11], [5.18, 1.19, 7.11], [3.18, 7.16, 7.11], [7.32, 7.32, 7.3], [1.04, 1.03, 7.3], [5.29, 3.07, 7.39], [3.07, 5.29, 7.39], [1.19, 1.18, 9.14], [7.18, 7.17, 9.14], [3.14, 5.23, 9.24], [5.23, 3.13, 9.24], [3.05, 1.03, 9.3], [5.31, 7.33, 9.3], [7.32, 5.31, 9.3], [1.03, 3.05, 9.3], [5.06, 1.0, 9.32], [3.3, 7.36, 9.32], [7.36, 3.29, 9.32], [1.0, 5.06, 9.32], [7.41, 0.95, 9.37], [0.95, 7.4, 9.37], [3.16, 3.16, 9.49], [5.2, 5.2, 9.49], [3.16, 5.2, 11.25], [5.2, 3.16, 11.25], [7.41, 7.41, 11.29], [0.95, 0.95, 11.29], [3.29, 1.0, 11.34], [5.07, 7.36, 11.34], [1.0, 3.28, 11.34], [7.36, 5.07, 11.34], [5.32, 1.03, 11.36], [3.04, 7.33, 11.36], [1.03, 5.32, 11.36], [7.33, 3.04, 11.36], [3.15, 3.15, 11.47], [5.21, 5.21, 11.47], [1.18, 7.18, 11.51], [7.18, 1.18, 11.51], [5.36, 5.36, 13.33], [3.0, 3.0, 13.33], [7.33, 1.03, 13.37], [1.03, 7.33, 13.37], [7.22, 5.21, 13.48], [1.14, 3.15, 13.48], [3.15, 1.14, 13.48], [5.21, 7.22, 13.48], [0.89, 5.19, 13.5], [7.47, 3.17, 13.5], [3.17, 7.47, 13.5], [5.19, 0.89, 13.5], [3.23, 5.13, 13.56], [5.13, 3.23, 13.56], [7.35, 7.35, 13.62], [1.01, 1.01, 13.62], [7.35, 1.01, 15.39], [1.01, 7.35, 15.39], [3.23, 3.23, 15.46], [5.13, 5.13, 15.46], [7.47, 5.19, 15.52], [0.89, 3.17, 15.52], [5.19, 7.47, 15.52], [3.17, 0.89, 15.52], [1.14, 5.21, 15.54], [7.22, 3.15, 15.54], [5.21, 1.14, 15.54], [3.15, 7.22, 15.54], [7.33, 7.33, 15.65], [1.03, 1.03, 15.65], [5.36, 3.0, 15.69], [3.0, 5.36, 15.69], [1.18, 1.18, 17.51], [7.18, 7.18, 17.51], [3.15, 5.21, 17.55], [5.21, 3.15, 17.55], [3.04, 1.03, 17.66], [5.32, 7.33, 17.66], [7.33, 5.32, 17.66], [1.03, 3.04, 17.66], [5.07, 1.01, 17.68], [3.29, 7.35, 17.68], [7.35, 3.29, 17.68], [1.01, 5.07, 17.68], [7.41, 0.95, 17.73], [0.95, 7.41, 17.73], [3.17, 3.17, 17.8], [5.19, 5.19, 17.8], [3.17, 5.19, 19.57], [5.19, 3.17, 19.57], [7.41, 7.41, 19.64], [0.95, 0.95, 19.64], [3.29, 1.01, 19.7], [5.07, 7.35, 19.7], [1.01, 3.29, 19.7], [7.35, 5.07, 19.7], [5.32, 1.03, 19.72], [3.04, 7.33, 19.72], [1.03, 5.32, 19.72], [7.33, 3.04, 19.72], [3.15, 3.15, 19.83], [5.21, 5.21, 19.83], [1.18, 7.18, 19.87], [7.18, 1.18, 19.87], [5.36, 5.35, 21.69], [2.99, 2.99, 21.69], [7.35, 1.02, 21.73], [1.01, 7.34, 21.73], [7.23, 5.21, 21.84], [1.13, 3.13, 21.84], [3.13, 1.13, 21.84], [5.23, 7.22, 21.84], [0.86, 5.18, 21.84], [7.5, 3.17, 21.87], [3.17, 7.48, 21.85], [5.19, 0.87, 21.86], [3.23, 5.13, 21.88], [5.13, 3.22, 21.9], [7.35, 7.34, 21.98], [1.01, 1.01, 21.98], [7.38, 1.01, 23.74], [0.97, 7.38, 23.82], [3.21, 3.23, 23.79], [5.15, 5.13, 23.81], [7.48, 5.21, 23.87], [0.89, 3.11, 24.01], [5.24, 7.45, 23.9], [3.12, 0.87, 23.87], [1.09, 5.21, 23.89], [7.25, 3.16, 23.96], [5.27, 1.12, 23.86], [3.1, 7.23, 23.84], [7.37, 7.29, 24.18], [0.96, 1.04, 24.22], [5.38, 2.99, 24.01], [2.93, 5.36, 23.97], [1.34, 1.09, 26.09], [7.12, 7.25, 26.07], [3.2, 5.24, 25.81], [5.14, 3.12, 25.84], [3.14, 0.97, 25.83], [5.28, 7.38, 25.9], [7.17, 5.3, 26.37], [1.07, 2.96, 26.29], [4.99, 1.0, 25.91], [3.38, 7.29, 26.01], [7.36, 3.29, 26.14], [1.4, 5.27, 26.51], [7.29, 0.92, 26.57], [0.86, 7.49, 26.37], [3.21, 3.25, 26.12], [5.1, 5.18, 25.87], [1.1, 3.33, 46.31], [5.71, 0.97, 46.78], [6.81, 1.39, 45.48], [7.12, 3.18, 45.55], [2.85, 1.08, 45.63], [4.37, 3.53, 45.21], [0.25, 0.9, 45.21], [1.93, 1.17, 44.09], [1.64, 3.01, 44.08], [5.94, 0.92, 43.92], [7.67, 3.36, 42.88], [3.38, 0.93, 42.93], [5.06, 1.23, 42.15], [5.09, 3.0, 42.12], [0.83, 0.89, 42.23], [2.61, 3.45, 41.34], [6.73, 0.85, 41.27], [0.08, 1.21, 40.46], [8.42, 3.0, 40.46], [4.25, 0.89, 40.38], [5.91, 3.44, 39.52], [1.73, 0.85, 39.56], [3.39, 1.23, 38.65], [3.38, 3.0, 38.66], [7.57, 0.91, 38.65], [0.87, 3.45, 37.79], [5.04, 0.86, 37.75], [6.72, 1.23, 36.9], [6.72, 3.0, 36.89], [2.54, 0.9, 36.89], [4.21, 3.46, 36.01], [0.03, 0.86, 36.03], [1.69, 1.23, 35.14], [1.7, 3.0, 35.16], [5.87, 0.91, 35.11], [7.53, 3.44, 34.3], [3.35, 0.86, 34.22], [5.01, 1.2, 33.34], [5.03, 2.99, 33.31], [0.8, 0.91, 33.42], [2.51, 3.46, 32.47], [6.68, 0.85, 32.46], [0.02, 1.24, 31.67], [8.35, 3.01, 31.66], [4.23, 0.92, 31.52], [5.73, 3.39, 30.91], [1.68, 0.89, 30.83], [3.24, 1.22, 29.66], [3.27, 3.0, 29.84], [7.5, 1.0, 29.81], [0.95, 3.31, 29.05], [4.89, 1.01, 28.66], [6.6, 1.43, 28.28], [6.85, 3.21, 28.1], [1.99, 1.06, 28.22], [0.83, 7.36, 46.33], [5.45, 5.03, 46.62], [6.74, 5.34, 45.48], [6.99, 7.18, 45.61], [2.75, 5.0, 45.61], [4.49, 7.77, 45.72], [0.31, 5.21, 45.27], [1.89, 5.43, 44.02], [1.76, 7.26, 44.15], [5.99, 5.09, 43.83], [7.58, 7.57, 42.95], [3.42, 5.07, 43.0], [5.07, 5.43, 42.12], [5.11, 7.19, 42.12], [0.83, 5.13, 42.29], [2.59, 7.66, 41.33], [6.75, 5.03, 41.25], [0.07, 5.41, 40.43], [8.41, 7.19, 40.44], [4.24, 5.07, 40.39], [5.9, 7.63, 39.52], [1.73, 5.04, 39.59], [3.38, 5.41, 38.65], [3.39, 7.18, 38.65], [7.59, 5.09, 38.66], [0.87, 7.63, 37.78], [5.06, 5.03, 37.77], [6.72, 5.41, 36.89], [6.72, 7.19, 36.89], [2.54, 5.07, 36.91], [4.21, 7.64, 36.01], [0.03, 5.03, 36.05], [1.69, 5.42, 35.15], [1.69, 7.19, 35.16], [5.87, 5.1, 35.13], [7.54, 7.63, 34.27], [3.36, 5.05, 34.24], [5.01, 5.43, 33.35], [5.03, 7.21, 33.3], [0.8, 5.09, 33.45], [2.52, 7.64, 32.42], [6.69, 5.01, 32.52], [0.02, 5.41, 31.69], [8.33, 7.19, 31.65], [4.23, 5.09, 31.58], [5.76, 7.61, 30.74], [1.7, 5.09, 30.9], [3.24, 5.44, 29.7], [3.3, 7.24, 29.85], [7.52, 5.11, 29.91], [0.86, 7.46, 29.04], [4.91, 5.14, 28.77], [6.61, 5.23, 28.33], [6.88, 7.09, 28.15], [2.06, 5.26, 28.32]], "largest_force_eV_per_A": 0.008}, "notes_on_the_results": {"warnings": ["The film is thin, and has vacuum above it, so one under an electrode could keep more polarisation. Where the cell is wide enough, it may have lost its field by splitting into columns that are polarised in opposite directions, in a pattern that depends on the cell and can differ between the joined cell and the film alone. The comparison with measurements had nearly rigid films, and doesn't test a freed one.", "The pairs of endings were ranked with nearly rigid films, and another could come first if its film were freed too. The standard errors don't allow for that, or for a tie.", "The comparison with measurements had no search of the whole zone, and took every spin–orbit shift from r²SCAN, so it doesn't test how the edges of PbTiO₃ are found here.", "Only the first pair of endings had its film freed, so the others' values aren't given."], "why_null": "Values of work_of_separation_J_per_m2 and other_endings that aren't known to be sound are left out."}, "run_times": ["structure search with the learned potential PET-MAD and D3 (270 atoms): 1,168 s on 16 vCPUs (AMD EPYC).", "r²SCAN+rVV10 potentials and edges of a bulk crystal in our DFT code, 2 runs (5 to 32 atoms): 4 to 9 s each on 16 vCPUs (AMD EPYC).", "HSE06 band edges of a bulk crystal in our DFT code (32 atoms): 17 s on 60 vCPUs (AMD EPYC).", "HSE06 band edges of a bulk crystal in our DFT code (5 atoms): 10 s on 16 vCPUs (AMD EPYC).", "r²SCAN+rVV10 relaxation of a slab in our DFT code, 5 runs (110 to 270 atoms): 61 to 559 s each on 16 vCPUs (AMD EPYC, Intel Xeon).", "r²SCAN+rVV10 single point of a slab in our DFT code, 2 runs (270 atoms): 360 to 612 s each on 60 vCPUs (AMD EPYC, Intel Xeon).", "r²SCAN+rVV10 single point of a slab in our DFT code, 3 runs (110 to 160 atoms): 105 to 149 s each on 16 vCPUs (AMD EPYC).", "r²SCAN+rVV10 single point of a slab in our DFT code, 2 runs (270 atoms): 261 to 410 s each on 32 vCPUs (Intel Xeon).", "r²SCAN+rVV10 single point of a slab in our DFT code, 3 runs (110 to 160 atoms): 97 to 118 s each on 16 vCPUs (AMD EPYC).", "potentials and band edges of a bulk crystal in our DFT code, in r²SCAN+rVV10, 2 runs (5 to 32 atoms): 6 to 25 s each on 16 vCPUs (AMD EPYC, Intel Xeon).", "r²SCAN+rVV10 relaxation of a slab in our DFT code, by its own optimiser, 2 runs (110 to 270 atoms): 208 to 299 s each on 32 vCPUs (AMD EPYC, Intel Xeon).", "HSE06 band edges of Li₃NbO₄, at listed points and over the zone, in our DFT code (32 atoms): 26 s on 16 vCPUs (Intel Xeon).", "HSE06 band edges of PbTiO₃, at listed points and over the zone, in our DFT code (5 atoms): 12 s on 16 vCPUs (AMD EPYC).", "HSE06 band edges of PbTiO₃ over the zone, without and with spin–orbit coupling, each started from r²SCAN, in our DFT code (5 atoms): 39 s on 16 vCPUs (Intel Xeon)."]}